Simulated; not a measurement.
{"material": "amorphous Al₄₈Si₄₀Sc₆Ti₆ oxynitride with 30% N", "family": "silicate, aluminate and oxynitride glasses", "design": {"Al": 48, "Mg": 0, "Sr": 0, "La": 0, "Y": 0, "Sc": 6, "Ta": 0, "Ti": 6, "nitrogen": 30}, "nominal_atomic_percent": {"Al": 19.17, "Si": 15.97, "Sc": 2.4, "Ti": 2.4, "O": 42.05, "N": 18.02}, "method": "One small cell of this glass, which a learned potential quenched from the melt. r²SCAN in the DFT code relaxed the atoms without spin, in a cell whose volume the potential had set, and HSE06 was run on the result. A gap lies between a cell's highest filled and lowest empty levels at Γ, so tail and defect states count. The formation energy is from the elements' crystals and O₂ and N₂ molecules, with no correction. The quench is many orders of magnitude faster than any real melt's, and the glass has no hydrogen or pores, so a deposited film may be denser or lighter. This composition may crystallise, unmix or lose nitrogen when it is really melted.", "check_against_measurements": "None of these values has been checked against measurements.", "atoms_in_the_cell": {"Al": 16, "N": 14, "O": 34, "Sc": 2, "Si": 13, "Ti": 1}, "shows_crystalline_order": false, "formation_energy_ev_per_atom": -2.47, "r2scan_gap_ev": 2.572, "hse06_gap_ev": 3.698, "relaxation": {"converged": true, "steps": 8, "energy_change_ev": -0.097, "largest_force_left_ev_per_angstrom": 0.022}, "structure_from_the_learned_potential": {"cubic_cell_side_angstrom": 9.883, "positions_angstrom": {"Al": [[5.314, 2.471, 6.767], [1.128, 4.238, 9.279], [5.432, 3.198, 9.873], [6.075, 9.332, 5.891], [0.731, 4.279, 5.634], [7.881, 9.295, 0.598], [7.765, 4.05, 8.139], [3.29, 1.054, 8.733], [1.608, 2.135, 6.934], [8.364, 4.109, 3.402], [3.141, 2.824, 1.573], [8.213, 2.02, 5.796], [3.25, 0.351, 5.313], [0.44, 0.744, 0.023], [6.767, 6.894, 4.14], [8.591, 9.109, 7.554]], "N": [[9.615, 5.026, 4.373], [4.302, 1.76, 0.396], [6.482, 6.203, 5.831], [9.635, 7.638, 7.777], [2.806, 9.213, 3.677], [4.649, 4.005, 5.718], [6.569, 4.529, 3.751], [0.252, 0.273, 3.552], [7.204, 3.489, 6.469], [4.756, 6.692, 7.963], [7.528, 5.867, 8.418], [3.878, 9.288, 9.144], [9.401, 1.785, 1.258], [0.479, 7.858, 5.203]], "O": [[8.317, 7.079, 3.43], [8.903, 0.093, 9.067], [8.466, 4.231, 1.677], [3.867, 3.907, 3.088], [5.097, 6.533, 3.121], [5.316, 4.468, 1.186], [9.367, 3.493, 9.031], [2.713, 6.9, 9.686], [7.795, 0.02, 2.23], [4.846, 9.233, 1.923], [2.156, 3.268, 5.224], [2.243, 1.672, 2.433], [6.34, 8.623, 4.285], [8.651, 7.685, 0.402], [4.394, 8.997, 5.676], [0.274, 5.785, 9.558], [7.166, 2.994, 9.593], [6.4, 9.785, 9.793], [3.629, 1.554, 7.048], [9.85, 2.766, 6.346], [1.0, 6.837, 2.709], [1.476, 5.683, 6.499], [1.525, 1.276, 8.635], [2.168, 3.9, 0.693], [6.469, 1.13, 6.233], [8.91, 0.214, 6.059], [5.006, 3.577, 8.23], [8.359, 2.25, 3.895], [2.403, 7.953, 7.303], [1.566, 0.529, 5.914], [6.933, 8.418, 7.22], [2.049, 3.693, 7.869], [4.133, 1.681, 4.533], [1.273, 9.465, 1.149]], "Sc": [[1.121, 7.313, 0.88], [3.639, 4.954, 7.414]], "Si": [[1.039, 7.253, 6.727], [8.903, 6.69, 8.984], [4.91, 0.039, 0.459], [3.655, 3.201, 4.604], [6.371, 6.773, 7.435], [9.812, 6.68, 3.927], [1.739, 0.176, 2.678], [3.525, 7.744, 8.542], [8.596, 3.085, 0.585], [6.29, 4.568, 5.469], [0.353, 9.569, 5.122], [5.252, 4.91, 2.719], [8.869, 1.083, 2.752]], "Ti": [[4.502, 8.477, 3.524]]}}, "structure_relaxed_by_dft": {"cubic_cell_side_angstrom": 9.883, "positions_angstrom": {"Al": [[5.328, 2.474, 6.766], [1.15, 4.266, 9.287], [5.447, 3.205, 9.872], [6.062, 9.316, 5.88], [0.726, 4.296, 5.629], [7.871, 9.275, 0.611], [7.763, 4.063, 8.144], [3.298, 1.063, 8.738], [1.626, 2.156, 6.949], [8.367, 4.133, 3.39], [3.14, 2.814, 1.56], [8.215, 2.026, 5.791], [3.223, 0.321, 5.278], [0.433, 0.752, 0.015], [6.776, 6.866, 4.133], [8.582, 9.113, 7.553]], "N": [[9.604, 5.037, 4.377], [4.322, 1.764, 0.391], [6.492, 6.2, 5.836], [9.625, 7.65, 7.782], [2.794, 9.189, 3.674], [4.672, 3.985, 5.707], [6.583, 4.57, 3.753], [0.258, 0.288, 3.549], [7.203, 3.486, 6.475], [4.748, 6.697, 7.953], [7.537, 5.871, 8.413], [3.871, 9.294, 9.145], [9.425, 1.812, 1.26], [0.488, 7.86, 5.205]], "O": [[8.321, 7.092, 3.419], [8.877, 0.11, 9.074], [8.423, 4.239, 1.665], [3.873, 3.885, 3.089], [5.062, 6.51, 3.126], [5.321, 4.464, 1.188], [9.374, 3.524, 9.038], [2.743, 6.898, 9.734], [7.804, 0.04, 2.228], [4.819, 9.22, 1.92], [2.158, 3.285, 5.229], [2.262, 1.634, 2.392], [6.31, 8.586, 4.284], [8.648, 7.683, 0.409], [4.384, 8.998, 5.646], [0.288, 5.803, 9.561], [7.177, 2.975, 9.581], [6.389, 9.744, 9.799], [3.646, 1.581, 7.066], [9.858, 2.774, 6.359], [1.003, 6.844, 2.723], [1.442, 5.683, 6.531], [1.535, 1.282, 8.639], [2.158, 3.899, 0.715], [6.466, 1.118, 6.237], [8.909, 0.221, 6.047], [5.041, 3.593, 8.224], [8.351, 2.265, 3.888], [2.396, 7.927, 7.334], [1.564, 0.529, 5.927], [6.919, 8.413, 7.223], [2.07, 3.708, 7.885], [4.09, 1.662, 4.509], [1.259, 9.446, 1.13]], "Sc": [[1.123, 7.312, 0.895], [3.676, 4.932, 7.399]], "Si": [[1.032, 7.257, 6.739], [8.909, 6.693, 8.995], [4.903, 0.037, 0.456], [3.651, 3.189, 4.606], [6.369, 6.77, 7.434], [9.805, 6.689, 3.922], [1.735, 0.152, 2.656], [3.515, 7.734, 8.567], [8.609, 3.1, 0.581], [6.307, 4.577, 5.468], [0.356, 9.561, 5.114], [5.247, 4.899, 2.722], [8.878, 1.105, 2.746]], "Ti": [[4.492, 8.455, 3.503]]}}, "run_times": ["a learned potential's quench at 7 K/ps in LAMMPS, 4 melts to a run, 4 runs (398 to 401 atoms): 3,874 to 4,822 s each on 4 vCPUs (AMD EPYC).", "a learned potential's quench of 6 small cells in LAMMPS (80 atoms): 487 s on 4 vCPUs (AMD EPYC).", "r²SCAN relaxation, 6 runs (78 to 80 atoms): 41 to 81 s each on 16 vCPUs (AMD EPYC, Intel Xeon).", "r²SCAN single point, 6 runs (78 to 80 atoms): 5 to 22 s each on 16 vCPUs (AMD EPYC, Intel Xeon).", "HSE06 single point, 6 runs (78 to 80 atoms): 16 to 35 s each on 16 vCPUs (AMD EPYC, Intel Xeon)."]}